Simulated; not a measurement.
{"formula": "Cs4Ge2S7", "space_group": "C2/c", "property": "relaxed structure and formation energy", "method": {"name": "r²SCAN+rVV10", "program": "dft"}, "notes": ["A learned potential took the relaxation's first steps, and DFT finished it. No distortion of lower symmetry was looked for, except any that an order of spins or orbitals brings, so the crystal may be unstable against one.", "The hull is built from a list of measured and predicted phases of these elements, in the same method. Most of those were relaxed by a learned potential and then loosely by DFT, which in a few left the potential's cell as it was.", "A label such as Cs1 counts that element's sites, in the structure's order.", "The formation energy is relative to bcc Cs, diamond Ge and orthorhombic S₈.", "Our list of phases has no other structure of this formula, so none was compared.", "The gap in r²SCAN+rVV10 is typically 20 to 30% too narrow, by our tests."], "structure": {"cell": {"a": 14.434, "b": 7.177, "c": 16.794, "beta": 103.44}, "sites": [["Cs", "8f", 0.0973, 0.2344, 0.4286], ["Cs", "8f", 0.2391, 0.2749, 0.1452], ["Ge", "8f", 0.0426, 0.2556, 0.6554], ["S", "4e", 0, 0.9405, 0.25], ["S", "8f", 0.0629, 0.4727, 0.2311], ["S", "8f", 0.0735, 0.2691, 0.9516], ["S", "8f", 0.1854, 0.2079, 0.6407]], "relaxed_in": "r²SCAN+rVV10", "before_relaxation": {"source": "a guess, made by putting other elements into another crystal's structure, and relaxing or resizing it with learned potentials", "space_group": "C2/c", "cell": {"a": 14.61, "b": 7.278, "c": 17.019, "beta": 102.98}, "sites": [["Cs", "8f", 0.0944, 0.2323, 0.4293], ["Cs", "8f", 0.2406, 0.2721, 0.1477], ["Ge", "8f", 0.0413, 0.2574, 0.6551], ["S", "4e", 0, 0.9344, 0.25], ["S", "8f", 0.0622, 0.4748, 0.2305], ["S", "8f", 0.0735, 0.2703, 0.9493], ["S", "8f", 0.182, 0.2094, 0.6392]]}}, "values": {"formation_energy_eV_per_atom": -1.082, "energy_above_hull_meV_per_atom": 1, "cohesive_energy_eV_per_atom": 3.6, "band_gap_eV": 3.0, "gap_is_direct": false, "least_direct_gap_eV": 3.02, "density_g_per_cm3": 3.54, "volume_Å3_per_atom": 32.54, "magnetic_order": "none", "dimensions_of_bonding": 3, "is_polar": false, "nearest_neighbours_Å": {"S–S": 2.06, "Ge–S": 2.16, "Cs–S": 3.48}, "neighbours": {"Cs1": "8 S at 3.50 to 3.67 Å", "Cs2": "8 S at 3.48 to 3.95 Å", "Ge": "4 S (2 at 2.16 and 2 at 2.31 Å) [GeS₄ tetrahedron, angles 99 to 119°]", "S1": "2 Ge at 2.31 Å (105° apart) and 4 Cs (2 at 3.67 and 2 at 3.95 Å)", "S2": "1 S at 2.06 Å, 1 Ge at 2.31 Å (S–S–Ge 99°) and 4 Cs at 3.50 to 3.80 Å", "S3 and S4": "1 Ge at 2.16 Å and 5 Cs at 3.48 to 3.79 Å"}, "shortest_distances_of_other_pairs_Å": {"Ge–Ge": 3.66}, "lowest_mixture_of_other_formulas": [{"formula": "Cs2GeS4", "space_group": "C2/m", "share_of_atoms": 0.538, "formation_energy_eV_per_atom": -1.013}, {"formula": "Cs2GeS3", "space_group": "C2/m", "share_of_atoms": 0.462, "formation_energy_eV_per_atom": -1.163, "structure_is_by_analogy": true}], "energy_above_that_mixture_meV_per_atom": 1}, "notes_on_the_results": {"notes": ["Through its 4 S, Ge shares a corner with 1 Ge (Ge–S–Ge 105°). That count leaves out Cs.", "The relaxed crystal is itself among the listed phases, one built by analogy with a form of Cs₄Sn₂Te₇.", "No moments survive from a start with parallel spins.", "The band gap is indirect, from a point near k = (0.25, 0, −0.48) to Γ. At their nearest, the two edges' k-points lie 0.19 Å⁻¹ apart. The least direct gap lies at Γ. Here k is in the reciprocal axes of the conventional cell."], "on_the_method": {"known_error": "On compounds with a large volume per atom in our tests, it missed measured formation enthalpies by 0.06 eV per atom and volumes by 1.7% on average. Its competing phases and elements may have used any of our builds. Put on one zero, their energies agreed within 0.13 meV per atom in nine of ten, but about one magnetic run in fifty ended in another state."}}, "run_times": {"relaxation_and_ground_state": ["The learned potential PET-MAD, first guess at the structure, which DFT may not use (26 atoms): 12 s on 4 vCPUs (AMD EPYC).", "r²SCAN+rVV10 single point, 2 runs (26 atoms): 21 s (15 k-points, spin-polarised) and 25 s (48 k-points) on 16 vCPUs (Intel Xeon).", "r²SCAN+rVV10 relaxation (26 atoms, 15 k-points, 7 steps): 19 s on 16 vCPUs (Intel Xeon).", "r²SCAN+rVV10 single point with band energies, 3 runs (26 atoms, 15 k-points): from 6 s (bands at 11 k-points) to 16 s (bands at 16 k-points) on 16 vCPUs, summing to 35 s.", "Together these used 27 vCPU-minutes."]}}